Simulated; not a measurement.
{"step": "SiHF3* → SiHF2* + F*", "face": "Mo(111)", "method": "r²SCAN+rVV10 single points in two plane-wave PAW programs, our DFT code and VASP 6.6.1 (at 600 eV, mostly on its GW or hard potentials, with real-space projectors and from a rough start in RPBE), on a saddle and the minima on its two sides, as rev-vdW-DF2 made them from a learned potential's path. They share the slab of 84 atoms, the k-mesh and the smearing. Both values are without spin, so that they can be compared. rev-vdW-DF2 found no moment at the saddle, though r²SCAN may have a lower, magnetic state. The minima needn't be the lowest states of the reactants and products, and a star marks what is adsorbed. This tests the programs, and says nothing of the functional's own error.", "bonded": {"before": "no bond to the slab", "top": "F to 1 Mo (×3)", "after": "F to 1 Mo (×3); Si to 3 Mo"}, "top_above_the_minimum_before_it_eV": {"our DFT code": 0.099, "VASP": 0.099, "difference": "0.000 eV, of values near zero"}, "top_above_the_minimum_after_it_eV": {"our DFT code": 1.338, "VASP": 1.374, "difference": "0.036 eV, 2.7% of their mean size"}, "run_times": ["r²SCAN+rVV10 single point on a slab in our DFT code, with a search for lower electronic states, 3 runs (89 atoms): 307 to 864 s each on 16 vCPUs (AMD EPYC, Intel Xeon)."]}